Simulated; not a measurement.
{"formula": "LuCu3Al2", "space_group": "Cmmm", "property": "orbital make-up of the electronic states", "method": {"name": "r²SCAN, with Löwdin's projections of the states", "program": "our DFT code", "known_error": "In our tests on 61 crystals, our DFT code and VASP agreed within 0.05 eV on a centre and 1 point on a share nine times in ten, but another choice of orbitals often changes a share by 10 to 60% of itself, and typically moves a centre by 0.1 eV, or by 0.3 for an early metal's d and 0.7 for a metal's p."}, "notes": ["Our DFT code projects the states on free atoms' orbitals, made orthogonal by Löwdin's method, and our own script averages over energy, so counts and shares are approximate.", "A shell's centre is the mean energy of the middle 80% of its filled states, over all its element's atoms, and its marks are the means around their 10% and 90% points. Its count includes its share of the bonds, so a formally empty shell has one too.", "Energies are from the Fermi level, and states are counted down to −12 eV, or −17 for Lu 5d and Al 3p. A shell may have gaps between its marks, so its centre is a mean and needn't be a level. Weight in a distant band can pull a mark far out, and the centre too.", "Densities of states are of both spins, and are converged to about 5%, except beside narrow peaks and in dips. Those at the Fermi level are averaged over about 0.1 eV, so beside a steep edge they take in its tail.", "The rest of the states lies in shells that aren't named, such as most elements' outer s, or in no orbital, as between the atoms. Most metals' empty p shells aren't projected on, so their neighbours' counts and shares take in part of that weight.", "The d shell of Lu is wide enough to take in part of the neighbours' states, so its weight in the filled states and at the Fermi level can be too high.", "r²SCAN puts Lu's filled 4f levels too high, so their centre is too shallow.", "These states are calculated without spin–orbit coupling, which would split Lu 4f."], "structure": {"cell": {"a": 5.178, "b": 8.627, "c": 4.083}, "sites": [["Lu", "2a", 0, 0, 0], ["Cu", "2c", 0.5, 0, 0.5], ["Cu", "4i", 0, 0.3365, 0], ["Al", "4f", 0.25, 0.25, 0.5]], "relaxed_in": "r²SCAN", "starting_structure": "a guess, made by putting other elements into another crystal's structure, and relaxing or resizing it with learned potentials"}, "values": {"filled_shells": {"Lu 5d": {"electrons_per_atom": 2.3, "centre_eV": -2.5, "lower_mark_eV": -6.5, "upper_mark_eV": -0.3}, "Lu 4f": {"electrons_per_atom": 14.0, "centre_eV": -4.94, "lower_mark_eV": -5.0, "upper_mark_eV": -4.9}, "Cu 3d": {"electrons_per_atom": 9.7, "centre_eV": -3.53, "lower_mark_eV": -4.6, "upper_mark_eV": -2.5}, "Al 3p": {"electrons_per_atom": 2.7, "centre_eV": -3.41, "lower_mark_eV": -7.1, "upper_mark_eV": -0.6}}, "states_at_the_fermi_level_per_eV_per_atom": 0.35, "mean_states_per_eV_per_atom_in_ranges_from_the_fermi_level": {"−1.5 to 0 eV": 0.47, "−0.3 to 0 eV": 0.39, "0 to 0.3 eV": 0.32, "0 to 1.5 eV": 0.26}, "shares_at_the_fermi_level_percent": {"Al 3p": 34, "Lu 5d": 32, "Cu 3d": 14, "the rest": 19}, "states_at_the_fermi_level_per_eV_per_atom_of_its_element": {"Lu 5d": 0.68, "Lu 4f": 0.002, "Cu 3d": 0.1, "Al 3p": 0.36}}, "ground_state": {"method": "r²SCAN", "program": "our DFT code", "energy_above_hull_meV_per_atom": 0, "magnetic_order": "none"}, "notes_on_the_results": {"notes": ["Within 1.5 eV of the Fermi level the density of states, per eV and atom and averaged over about 0.1 eV, is highest (0.52) at −0.75 eV. Within 1.5 eV of the Fermi level it is lowest (0.21) at +1.20 eV."]}, "run_times": {"this_property": ["Our DFT code, r²SCAN single point with density of states (6 atoms, 576 k-points, 3,600-point k-mesh for the density of states): 20 s on 16 vCPUs (Intel Xeon)."]}}